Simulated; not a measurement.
{"reaction": "W((CH3)3CN)2(N(CH3)2)2 + Si2H6 → WH((CH3)3CN)2(N(CH3)2) + CH3N(CH3)SiH2SiH3", "what": "Exchange of ligands in the gas: N(CH3)2 on W changes places with H on the Si of Si2H6.", "abbreviations": {"(CH3)3CN": "tert-butylimido, bound by N"}, "about": "One reaction of two uncharged molecules in the gas. The first is a precursor for atomic layer or chemical vapour deposition, a fragment of one or the product of its earlier exchanges, and the other a co-reactant, etchant, by-product or radical that it may meet. Such reactions run where doses overlap, and are only analogues of those on a surface. The reaction was listed by rule, so the same pair may react faster in another way, and its molecules may never have been made. Each is taken as a monomer, though some, such as BH3 and many of Al's, dimerise. Formulas show which atoms are joined, and no multiple bonds.", "method": {"program": "PySCF 2.15.1, in Gaussian basis sets with density fitting. Elements beyond Kr have scalar-relativistic core potentials, and lighter ones no relativity.", "search": "The learned potential OrbMol-v2 searched each molecule's shapes, conformers and spins. It sought the path from random guesses with the bonds half made, and by drawing the free molecules together, and followed each saddle down on both sides. Isomers of one complex are taken to interconvert freely.", "structures": "The lowest few forms of each molecule and the lowest path's saddles were relaxed in ωB97X-D3(BJ), in def2-TZVP with def2-SVP on C and H. So were that path's intermediates, and the reactants' complex and the deepest one where the potential binds them by over 34 kJ/mol, in one whole spin. That functional also gave the harmonic vibrations (by finite differences), the dipoles, the Mayer bond orders and the Hirshfeld charges, whose free atoms are spherical, spin-restricted Hartree–Fock ones.", "energies": "Single points on those structures in def2-TZVPD, with no counterpoise correction. ωB97M-V is the main method, and each molecule has the spin that is lowest in it. Open shells are unrestricted, and so is a singlet saddle, pair's complex or molecule with a partly filled d shell, where ωB97X-D3(BJ) finds that lower. Those states were tested for stability only in that functional, from which the others start. The d⁰ molecules of Cr, Ru and Os were tested too, unless a doubt says otherwise, but are taken as open shells only where all four functionals prefer that by 8 kJ/mol or more, since exact exchange favours it. Other singlet molecules are restricted and untested. r²SCAN has no exact exchange, and usually puts barriers too low. Spin–orbit coupling is left out, but for the levels of free O, OH and halogen atoms, which are from separate first-order PBE0 runs in our DFT code.", "thermal_terms": "Ideal gases at 1 bar, of rigid rotors with unscaled harmonic vibrations, each in one conformer. The entropy of modes under about 100 cm⁻¹ is damped by Grimme's formula. All the methods share these terms.", "rates": "Transition-state theory from the free reactants over each saddle, with Eckart's tunnelling. That is in series with their meeting, as hard spheres 5 Å across, and with the products' parting, by detailed balance with such a meeting (or for a single product, with its falling apart at kT/h). They're forward rates, in the limit of high pressure, with any complex in a steady state. An error of 10 kJ/mol changes one eightfold at 300 °C. The shared entropies' error can be tenfold too, and isn't in the spread."}, "known_errors": ["Against measurements on small molecules, ωB97M-V missed three of our five marks. Its reaction enthalpies are off by 7 kJ/mol on average (8%) in 27 cases with no transition metal, which passed, and by 20 (24%) in 14 with one, which missed. Its 16 rates of abstraction are off threefold on average, which passed. Its 12 other rates are off twentyfold, and their changes between like cases by 106%, which missed. The worst are its only two of transition metals: Ti(NMe2)4 with NH3 is ten million times too slow, for no known reason, and Fe(CO)4 with H2, which changes spin, 20,000 times too fast. Its 20 activation energies are off by 7 kJ/mol (42%), which missed. In that order CCSD(T), which lacks that Ti case, is off by 6%, 16%, elevenfold, eightfold and 21%. Four more cases have no calculated rate. Nearly all the rates are of silanes and germanes, and none is of Mo, W, Ru, Rh or Ir, nor of an exchange between centres, a silylation, an addition to an oxo or a transfer of O.", "In 47 random cases with a rate, most of them small, a separate search from other random starts gave one over ten times higher in 1 (2%), by 300,000 times, and over ten times lower in 2.", "DFT refines only the potential's lowest saddle for a stage, unless that fails. "], "molecules": {"W((CH3)3CN)2(N(CH3)2)2": {"spin": "singlet", "reacting_bonds": ["W–N 1.97 Å, order 1.06"], "charges_e": ["W +0.65"], "dipole_D": 0.29, "symmetry_number": 2}, "Si2H6": {"spin": "singlet", "reacting_bonds": ["Si–H 1.49 Å, order 0.95"], "charges_e": ["Si +0.20"], "dipole_D": 0.0, "symmetry_number": 6}, "WH((CH3)3CN)2(N(CH3)2)": {"spin": "singlet", "reacting_bonds": ["W–H 1.73 Å, order 0.99"], "charges_e": ["W +0.55"], "dipole_D": 2.24, "symmetry_number": 1}, "CH3N(CH3)SiH2SiH3": {"spin": "singlet", "reacting_bonds": ["Si–N 1.72 Å, order 1.12"], "charges_e": ["Si +0.26"], "dipole_D": 1.26, "symmetry_number": 1}}, "reaction_enthalpy_at_298_K_kJ_mol": {"ωB97M-V": 17.9, "PW6B95-D3(BJ)": 24.9, "PBE0-D3(BJ)": 26.6, "r²SCAN-D4": 30.1, "range": "12.2 kJ/mol, 49% of their mean size", "signs": "agree"}, "of_which_zero_point_kJ_mol": 3.5, "reaction_entropy_at_298_K_J_mol_K": 27.2, "ωB97M-V_reaction_free_energy_at_1_bar_kJ_mol": {"100 °C": 7.4, "200 °C": 4.3, "300 °C": 1.1, "400 °C": -2.2}, "paths": [{"whole_spin": "singlet", "tries": 200, "path": "The lowest found. A lower one may exist.", "stages": [{"saddle_between": "the reactants' complex and the products' complex, by descents on the potential, whose saddle is like this one", "imaginary_mode_cm-1": "25i", "enthalpy_over_the_free_reactants_at_298_K_kJ_mol": {"ωB97M-V": 39.1, "PW6B95-D3(BJ)": 27.4, "PBE0-D3(BJ)": 29.7, "r²SCAN-D4": 38.3, "range": "11.7 kJ/mol, 35% of their mean size", "signs": "agree"}, "of_which_zero_point_kJ_mol": 12.0, "entropy_at_298_K_J_mol_K": -212.7, "parting": ["W–N 2.14 Å, order 0.58", "Si–H 1.63 Å, order 0.52"], "forming": ["W–H 2.02 Å, order 0.38", "Si–N 1.97 Å, order 0.60"], "other_bonds_between_the_two": ["W–Si 2.89 Å, order 0.18"], "charge_on_the_first_reactants_atoms_e": 0.21, "structure_Å": "W 0.00 0.00 0.00; C 0.55 3.36 -1.52; H 0.46 4.39 -1.90; H 1.16 2.78 -2.23; H 1.07 3.39 -0.56; C -0.83 2.72 -1.36; C -1.68 3.51 -0.35; H -2.67 3.03 -0.23; H -1.18 3.54 0.63; H -1.84 4.54 -0.70; C -1.55 2.63 -2.71; H -2.53 2.13 -2.60; H -1.71 3.64 -3.12; H -0.95 2.05 -3.43; N -0.68 1.38 -0.84; C 3.02 1.75 1.66; H 2.46 2.60 1.25; H 2.53 1.43 2.59; H 4.04 2.09 1.90; C 3.06 0.60 0.65; C 3.70 1.07 -0.66; H 4.73 1.42 -0.48; H 3.75 0.24 -1.39; H 3.12 1.89 -1.11; C 3.84 -0.59 1.22; H 3.84 -1.43 0.51; H 4.88 -0.31 1.43; H 3.37 -0.94 2.16; N 1.70 0.19 0.39; C 1.03 -0.94 -2.75; H 0.71 0.05 -3.09; H 2.09 -0.88 -2.44; H 0.95 -1.65 -3.59; N 0.19 -1.37 -1.63; C 0.61 -2.68 -1.13; H 0.53 -3.44 -1.93; H 1.64 -2.65 -0.76; H -0.05 -2.99 -0.31; C -0.12 -0.32 3.04; H 0.94 -0.51 2.87; H -0.22 0.54 3.73; H -0.55 -1.20 3.56; N -0.81 -0.07 1.79; C -2.24 0.16 1.98; H -2.71 0.46 1.04; H -2.41 0.96 2.72; H -2.75 -0.75 2.34; Si -1.76 -1.28 -1.90; H -1.95 -2.74 -2.14; H -1.58 -1.22 -0.28; H -1.51 -0.56 -3.20; Si -3.98 -0.56 -1.55; H -4.06 0.86 -1.08; H -4.66 -1.36 -0.48; H -4.83 -0.64 -2.77"}], "lowest_complexes_found": [{"what": "the products' complex", "enthalpy_over_the_free_reactants_at_298_K_kJ_mol": {"ωB97M-V": -9.2, "PW6B95-D3(BJ)": -8.9, "PBE0-D3(BJ)": -0.8, "r²SCAN-D4": 6.9, "range": "16.1 kJ/mol, of values near zero", "signs": "differ"}, "entropy_at_298_K_J_mol_K": -208.6, "parting": ["W–N 2.47 Å, order 0.26", "Si–H 3.05 Å, order 0.00"], "forming": ["W–H 1.75 Å, order 0.92", "Si–N 1.77 Å, order 0.93"], "charge_on_the_first_reactants_atoms_e": 0.02}]}], "rates": {"°C": [100, 200, 300, 400], "log10_rate_constant_cm3_per_molecule_and_s": {"ωB97M-V": [-23.0, -21.6, -20.7, -20.0], "PW6B95-D3(BJ)": [-21.3, -20.3, -19.6, -19.1], "PBE0-D3(BJ)": [-21.7, -20.6, -19.8, -19.3], "r²SCAN-D4": [-22.8, -21.5, -20.6, -19.9], "range": [1.7, 1.3, 1.1, 0.9]}, "ωB97M-V_log10_chance_per_collision": [-13.4, -12.1, -11.2, -10.6], "ωB97M-V_limited_at_300_°C_by": "a saddle", "ωB97M-V_tunnelling_factor_at_the_highest_saddle": [1.0, 1.0, 1.0, 1.0]}, "run_times": ["search over shapes, conformers and spins, with the learned potential OrbMol-v2, 2 runs (39 to 47 atoms): 210 to 465 s each on 16 vCPUs (AMD EPYC).", "ωB97X-D3(BJ) relaxations and vibrations, and single points in four functionals, in PySCF (47 atoms): 10,201 s on 32 vCPUs (AMD EPYC).", "search over shapes, conformers and spins, with the learned potential OrbMol-v2, 2 runs (8 to 16 atoms): 16 to 35 s each on 4 vCPUs (AMD EPYC, Intel Xeon).", "ωB97X-D3(BJ) relaxations and vibrations, and single points in four functionals, in PySCF (8 atoms): 60 s on 4 vCPUs (AMD EPYC).", "ωB97X-D3(BJ) relaxations and vibrations, and single points in four functionals, in PySCF (39 atoms): 7,433 s on 16 vCPUs (AMD EPYC).", "ωB97X-D3(BJ) relaxations and vibrations, and single points in four functionals, in PySCF (16 atoms): 372 s on 8 vCPUs (AMD EPYC).", "search for a reaction's path, with the learned potential OrbMol-v2 (55 atoms): 6,268 s on 16 vCPUs (AMD EPYC).", "ωB97X-D3(BJ) saddle search and vibrations, and single points in four functionals, in PySCF (55 atoms): 26,284 s on 32 vCPUs (AMD EPYC).", "ωB97X-D3(BJ) relaxation of a complex, its vibrations, and single points in four functionals, in PySCF (55 atoms): 33,719 s on 32 vCPUs (Intel Xeon).", "search for a reaction's path, with the learned potential OrbMol-v2 (55 atoms): 5,238 s on 32 vCPUs (AMD EPYC)."]}